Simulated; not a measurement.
{"property": "how strain changes a point defect's energies", "host": "bixbyite Sc2O3", "formula": "Sc2O3", "defect": "Mg on a site of Sc", "symbol": "Mg_Sc", "method": "Plane-wave PAW DFT, in a supercell of 160 sites with one k-point away from Γ, Gaussian smearing of 0.01 eV and no symmetry, at 0 K and without vibrations, dispersion or spin–orbit coupling. Each charge starts from its own lowest site, structure and spin, which a search of many sites, rebonded shapes and random moves had found in r²SCAN and HSE06, without strain and with an older build. HSE06 relaxed the atoms to 0.005 eV/Å without strain, and to 0.01 at each strain of the series. DD-r²SCAN and r²SCAN each moved the atoms again, without strain. Each method has its own lattice and elastic constants, and its cutoff's middle is 510 eV in HSE06, 570 eV in DD-r²SCAN and 570 eV in r²SCAN. DD-r²SCAN is a dielectric-dependent global hybrid on r²SCAN, whose 23.5% of exact exchange is the inverse of r²SCAN's optical permittivity. Each relaxed cell was searched for lower electronic states. A strained one starts from the unstrained structure and magnetic order, so another form may come lower under strain. Dipoles come from the stress less the perfect supercell's, averaged over the defect's own symmetry. Charged formation energies have Kumagai and Oba's correction, with r²SCAN's static permittivity and its slope in the strain. Their dipoles take the band edge's own slope, in place of the program's estimated offset.", "known_error": "Against measurements, and as a share of their mean size, HSE06 missed the volumes of 12 dopants in Si, Ge, GaAs and diamond by 20% on average, the pressure shifts of 16 levels in Si, Ge, GaAs and InP by 19%, and the traceless dipoles of 6 defects in Si and diamond by 26%, with every clear sign right. Most of those levels' shifts are largely the band's own. No other host was checked, and so no oxide or nitride.", "definitions": "Strain and stress are positive in tension. The conventional cell's a lies along x and its b in the plane of x and y, and tensors are listed as xx, yy, zz, yz, xz and xy. The elastic dipole is minus the formation energy's slope in the strain, with the atoms' chemical potentials fixed. The relaxation volume is that energy's slope in the pressure, where 1 Å³ is 6.24 meV/GPa. It's the crystal's change of volume at a fixed number of sites. An atom's listed neighbours are only its nearest, and may leave out bonds that are over about a tenth longer. A charged defect's values depend on where its electrons go, and have the Fermi level tied to the valence band's top unless they name the conduction band. Where a strain splits either edge, dipoles and slopes take its mean, while the series takes the highest valence state and the lowest conduction one. Under biaxial strain the crystal is a film on the named plane with a free face, and under uniaxial stress a bar along the named direction with free sides, both by linear elasticity. Slopes are for the printed orientation under each equivalent plane or direction. The series takes at each sign the one that lowers the energy most, as if the defect could turn. The values hold only for the printed form and its copies under the host's symmetry. Any form on an unlike site or along an unlike bond wasn't strained, though it can lie close in energy and have slopes of the other sign.", "notes": ["By the search it can also take the charge 0 and +1, at which it wasn't strained."], "host_crystal": {"space_group": "Ia-3", "a_b_c_Å": {"HSE06": [9.825, 9.825, 9.825], "DD-r²SCAN": [9.799, 9.799, 9.799], "r²SCAN": [9.834, 9.834, 9.834]}, "volume_per_atom_Å3": {"HSE06": 11.85, "DD-r²SCAN": 11.76, "r²SCAN": 11.89}, "bulk_modulus_GPa": {"HSE06": 182, "DD-r²SCAN": 192, "r²SCAN": 182}, "elastic_constants_in_HSE06_GPa": {"C11": 292, "C12": 128, "C44": 95}, "band_gap_eV": {"HSE06": 5.71, "DD-r²SCAN": 6.73, "r²SCAN": 4.44}, "gap_under_pressure_meV_per_GPa": {"HSE06": 8.1, "DD-r²SCAN": 8.1, "r²SCAN": 8.3}, "dipole_to_add_per_unit_charge_for_the_conduction_band_in_HSE06_eV": [1.5, 1.5, 1.5, 0.0, 0.0, 0.0]}, "states": [{"charge": -1, "net_spin_μB": 0, "structure_in_HSE06": {"point_group_within_0.1_Å": "-3", "in_words": "One Mg has 6 O at 2.14 Å, and lies on a site of Sc, which in the perfect crystal has 6 neighbours at a mean 2.12 Å.", "nearest_atoms_Å": ["Mg 0.00 0.00 0.00", "O 1.30 1.40 -0.96", "O -1.30 -1.40 0.95", "O 1.40 -0.96 1.30", "O -1.40 0.96 -1.30", "O -0.96 1.30 1.40", "O 0.96 -1.30 -1.40"]}, "Bader_charges_and_volumes_in_HSE06": "Mg +1.76 e and 4.9 Å³; the perfect host's O -1.43 e and 14.1 Å³; the perfect host's Sc +2.14 e and 8.4 Å³", "elastic_dipole_eV": {"HSE06": [-0.9, -0.9, -0.9, 0.4, 0.4, 0.4], "DD-r²SCAN": [-1.2, -1.2, -1.2, 0.5, 0.5, 0.5], "r²SCAN": [-1.2, -1.2, -1.2, 0.3, 0.3, 0.3]}, "relaxation_volume_Å3": {"HSE06": -0.8, "DD-r²SCAN": -1.0, "r²SCAN": -1.0}, "relaxation_volume_with_the_Fermi_level_at_the_conduction_band_Å3": {"HSE06": -2.1, "DD-r²SCAN": -2.3, "r²SCAN": -2.3}, "slopes_of_the_formation_energy": {"meV_per_%_of_biaxial_strain": {"(0 0 1), (0 1 0), (1 0 0)": {"HSE06": 10, "DD-r²SCAN": 13, "r²SCAN": 13}}, "meV_per_%_of_strain_under_uniaxial_stress": {"[1 1 0], [1 0 1], [0 1 1]": {"HSE06": -1, "DD-r²SCAN": 0, "r²SCAN": 1}, "[1 -1 0], [1 0 -1], [0 1 -1]": {"HSE06": 9, "DD-r²SCAN": 11, "r²SCAN": 9}}}}], "agreement_of_the_methods": "Each of the defect's volumes and slopes has 3 methods. Of the 4 that aren't close to zero, they agree on every sign, and their range is a median 22% of the largest size.", "series_in_HSE06": {"hydrostatic_pressure": {"volume_change_%": [-1.5, 0.0, 1.5], "pressure_GPa": [2.83, 0.0, -2.64], "band_gap_eV": [5.734, 5.712, 5.69], "charge_-1": {"change_in_formation_energy_meV": [-16, 0, 10], "mean_distance_from_Mg_to_its_6_nearest_O_Å": [2.124, 2.139, 2.154]}}, "biaxial_strain_on_(0 0 1)_unless_another_is_named": {"strain_%": [-2.0, -1.0, 0.0, 1.0, 2.0], "stress_GPa": [-6.55, -3.17, 0.0, 2.97, 5.76], "volume_change_per_unit_strain": 1.13, "band_gap_eV": [5.673, 5.697, 5.712, 5.649, 5.582], "rise_of_the_valence_top_beyond_its_mean_slope_meV": [67, 31, 0, 46, 92], "charge_-1": {"change_in_formation_energy_meV": [-102, -44, 0, -40, -89], "mean_distance_from_Mg_to_its_6_nearest_O_Å": [2.118, 2.128, 2.139, 2.151, 2.163]}}, "uniaxial_stress_along_[1 1 0]_unless_another_is_named": {"strain_%": [-1.0, 0.0, 1.0], "stress_GPa": [-2.39, 0.0, 2.29], "volume_change_per_unit_strain": 0.43, "band_gap_eV": [5.704, 5.712, 5.688], "rise_of_the_valence_top_beyond_its_mean_slope_meV": [15, 0, 18], "charge_-1": {"direction": ["[1 -1 0]", null, "[1 1 0]"], "change_in_formation_energy_meV": [-25, 0, -20], "mean_distance_from_Mg_to_its_6_nearest_O_Å": [2.135, 2.139, 2.144]}}}, "run_times": ["HSE06 relaxation and search for lower states of the perfect supercell, in the DFT code (160 atoms): 33 s on one H200.", "HSE06 relaxation and search for lower states, in the DFT code (160 atoms): 36 s on one H100.", "HSE06 relaxations and searches for lower states under strain of the perfect supercell, in the DFT code, 4 runs (160 atoms): 65 to 115 s each on one H200.", "HSE06 relaxations and searches for lower states under strain, in the DFT code (160 atoms): 231 s on one H100.", "DD-r²SCAN relaxation and search for lower states of the perfect supercell, in the DFT code (160 atoms): 51 s on one H200.", "DD-r²SCAN relaxation and search for lower states, in the DFT code (160 atoms): 50 s on one H100.", "r²SCAN relaxation and search for lower states of the perfect supercell, in the DFT code (160 atoms): 311 s on 8 vCPUs (AMD EPYC).", "r²SCAN relaxation and search for lower states, in the DFT code (160 atoms): 348 s on 8 vCPUs (Intel Xeon)."]}